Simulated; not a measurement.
{"formula": "Fr3NdSb2O6", "space_group": "P-3m1", "property": "effective masses", "method": {"name": "r²SCAN without spin–orbit coupling or phonons, as the bare bands' conductivity masses, averaged over each edge's carriers at 300 K", "program": "Our DFT code and BoltzTraP2 26.3.1", "known_error": "We have no test with 4f electrons in the core, and in our tests against HSE06 with spin–orbit coupling, r²SCAN's mean masses were 8% off for the electrons of 12 semiconductors and 13% off for the holes of nine, which were mostly too light."}, "notes": ["A carrier's mass is the harmonic mean over directions.", "The distance to the next band is the least at one k-point, among the states within 0.1 eV of the edge.", "Spin–orbit coupling on its heavy atoms can change the masses markedly.", "Real 4f levels, which are left out, can lie within the gap, and then take the place of a band edge.", "The remaining notes are on the crystal's structure and ground state.", "Nearly all the compounds of Fr from which the hull is built are copies of like elements' compounds, so a missing competing phase is likelier than usual.", "Nd is calculated as trivalent, with its 4f electrons held in the core, so their moment and levels are left out. Its PAW file is pslibrary's, regenerated with an added f projector that was set by agreement with VASP.", "The gap in r²SCAN is usually too narrow, but the 4f levels that are left out, above all Pr's and Tb's, can really lie inside a wide gap, and make the real one narrower still.", "The ground state's values with spin–orbit coupling are our DFT code's without it, plus the changes that VASP finds in r²SCAN, since our DFT code can't add it with our PAW files that hold 4f electrons in the core."], "structure": {"cell": {"a": 6.42, "c": 8.107}, "sites": [["Fr", "1a", 0, 0, 0], ["Fr", "2d", "1/3", "2/3", 0.3209], ["Nd", "1b", 0, 0, 0.5], ["Sb", "2d", "1/3", "2/3", 0.7772], ["O", "6i", 0.1777, 0.8223, 0.6675]], "relaxed_in": "r²SCAN", "starting_structure": "a guess, made by putting other elements into another crystal's structure, with its cell estimated from like compounds, by learned potentials and a fit to DFT's volumes"}, "values": {"electron_mass_mₑ": 1.7, "electron_masses_by_direction_mₑ": {"in the ab plane": 1.3, "along c": 5.3}, "electron_density_of_states_mass_mₑ": 4.8, "effective_density_of_conduction_states_at_300_K_per_cm3": 2.6e+20, "conduction_bottom_at": "K", "distance_to_the_next_conduction_band_eV": 0.0, "hole_mass_mₑ": 1.4, "hole_masses_by_direction_mₑ": {"in the ab plane": 1.2, "along c": 2.3}, "hole_density_of_states_mass_mₑ": 1.5, "effective_density_of_valence_states_at_300_K_per_cm3": 4.6e+19, "valence_top_at": "Γ", "distance_to_the_next_valence_band_eV": 0.66}, "ground_state": {"method": "r²SCAN", "program": "our DFT code", "energy_above_hull_meV_per_atom": 0, "magnetic_order_without_4f_moments": "none"}, "run_times": {"this_property": ["Our DFT code, r²SCAN single point with band energies (12 atoms, 36 k-points, bands at 31 k-points): 24 s on 4 vCPUs (Intel Xeon).", "Our DFT code, r²SCAN single point with band energies, 4 runs (12 atoms, 36 k-points): from 31 s (bands at 199 k-points) to 72 s (bands at 320 k-points) on 16 vCPUs (Intel Xeon), summing to 3.1 min.", "BoltzTraP2, band interpolation and Boltzmann transport (12 atoms, 4 bands, 454 irreducible k-points): 4 s on 4 vCPUs (AMD EPYC).", "Together these used 52 vCPU-minutes."]}}